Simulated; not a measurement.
{"material": "I-42d SiO₂(110) on F-43m ZnS(110)", "family": "junctions of semiconductors and insulators", "design": {"substrate": "ZnS", "film": "SiO2 I-42d", "fit": 1}, "method": "One abrupt interface between two stoichiometric slabs in vacuum, at 0 K, with the film strained to the substrate. Indices are on the axes of each space group's standard setting. Each crystal was relaxed beforehand in r²SCAN+rVV10 in VASP. The learned potential PET-MAD ranked its faces and endings, and with D3 chose the arrangement, and but for magnetic metals and some other magnets set the film's thinning and inner displacements and each slab's far face, which DFT holds as they are. r²SCAN+rVV10 in our DFT code (PAW, 480 eV, dipole correction) relaxed up to 6 Å on each side of the interface, and the same atoms of each slab alone, for up to three pairs of endings. The values are those of the pair with the highest work of separation less the cost of its two cuts, which is the potential's less what the bare slabs gain in DFT. Band edges are those of the unstrained bulk crystals in HSE06, plus any spin–orbit shift from r²SCAN in VASP, lined up by the atoms' potentials in each slab's middle, and followed to the interface along any field there.", "check_against_measurements": {"summary": "The valence offsets were compared with published measurements on 103 pairs, whatever face was measured, and the conduction offsets on 40, many of them derived from measured gaps. They were 0.91 and 0.93 eV off (root mean square). Half of the valence offsets were within 0.38 eV, but 19 missed by over 1 eV, and the worst by 3.9 eV. Sorted afterwards, those with a face that is said to be made neutral by a partly filled plane, or with a warning of a field, did no better than predicting no change, and those with a gap of over 6 eV were about 1.2 eV off. The work and the dipole are unchecked. About a fifth of the library was added after this comparison: most of its magnets, ordered alloys and semimetals, every crystal of over 24 atoms, and those with Pr, Nd or a noble gas.", "properties": {"valence offset": {"bar": "missed, with a mean error in a change of 0.92 eV, against a bar of 0.35 and 1.76 for predicting no change", "least_change_taken_as_resolved": "0.95 eV"}, "conduction offset": {"bar": "missed, with a mean error in a change of 0.70 eV, against a bar of 0.35 and 1.42 for predicting no change", "least_change_taken_as_resolved": "0.95 eV"}}}, "known_limit": "Our DFT code often warns that a k-mesh, which is shifted off Γ, lacks the crystal's symmetry. For 107 bulk crystals with that warning, the HSE06 gaps were within 0.1 eV of VASP's. Its effect on the slabs is untested.", "warnings": ["Nothing tests how far the two crystals would react in time, or whether this interface could be grown. Other faces, endings or oxygen contents can give very different values."], "caution": "Some of these results are doubtful; see the notes after them.", "substrate": {"formula": "ZnS", "space_group": "F-43m", "lattice_lengths_A": [5.37, 5.37, 5.37], "face": "(110)", "cells_in_the_ending": 1, "outer_planes_before_relaxing": "ZnS, ZnS at 1.9 Å", "on_the_relaxed_bare_face": "each element's outermost atom lies at a depth of 0.0 Å for S and 0.6 Å for Zn", "hse06_gap_eV": 3.4, "r2scan_rvv10_gap_without_spin_orbit_coupling_eV": 2.7, "spin_orbit_coupling_included": true, "bare_ionisation_energy_eV": 6.79, "bare_electron_affinity_eV": 3.39}, "film": {"formula": "SiO2", "space_group": "I-42d", "lattice_lengths_A": [4.886, 4.886, 7.298], "face": "(110)", "cells_in_the_ending": 1, "outer_planes_before_relaxing": "O, Si at 0.5 Å, O at 1.0 Å, O at 1.7 Å", "on_the_relaxed_bare_face": "each element's outermost atom lies at a depth of 0.0 Å for O and 1.2 Å for Si", "note": "The lattice lengths are the unstrained crystal's, and the bare levels the strained film's.", "hse06_gap_eV": 7.83, "r2scan_rvv10_gap_without_spin_orbit_coupling_eV": 6.53, "spin_orbit_coupling_included": false, "bare_ionisation_energy_eV": 9.62, "bare_electron_affinity_eV": 1.79}, "fit": "3 cells of SiO₂(110) on 4 of ZnS(110), with [001] along [1-10], in 81.6 Å² and 179 atoms; the film is strained by +4.1% and +3.6% in the plane and −2.7% along its normal", "values": {"valence_offset_eV": -2.78, "conduction_offset_eV": 1.64, "work_of_separation_J_per_m2": 0.77, "shortest_distance_across_A": 1.88, "interface_dipole_eV": 0.04, "alignment": "straddling (type I), with the lower conduction edge in ZnS and the higher valence edge in ZnS"}, "standard_errors": {}, "definitions": {"valence_offset_eV": "The film's valence edge less the substrate's.", "conduction_offset_eV": "The film's conduction edge less the substrate's.", "work_of_separation_J_per_m2": "The energy to part the interface into two relaxed slabs, with the film still strained.", "shortest_distance_across_A": "The shortest distance between an atom of the substrate and one of the film.", "interface_dipole_eV": "How far joining raises the film's levels against the substrate's, from where a common vacuum level puts them."}, "search": ["the learned potential PET-MAD, with D3's dispersion, relaxed 32 placings, and has a work of separation of 0.79 J/m² for this one", "ZnS ends, before relaxing and in one cell of its face, in ZnS, ZnS at 1.9 Å", "SiO₂ ends, before relaxing and in one cell of its face, in O, Si at 0.5 Å, O at 1.0 Å, O at 1.7 Å"], "other_endings": [], "bonding": "shortest distance across 1.88 Å (O–Zn, the film's atom first); contacts within 1.17 times their covalent radii and 0.7 Å of both atoms' shortest: O–Zn 3.7 per nm² at 1.88–2.06 Å, Si–S 2.5 per nm² at 2.19–2.22 Å", "structure": {"cell_A": [[-7.595, 0.0, 0.0], [-3.798, -10.741, 0.0], [0.0, 0.0, 50.4]], "symbols": "Zn S Zn S Zn S Zn S Zn S Zn S Zn S Zn S Zn S Zn S Zn S Zn S Zn S Zn S Zn S Zn S Zn S Zn S Zn S Zn S Zn S Zn S Zn S Zn S Zn S Zn S Zn S Zn S Zn S Zn S Zn S Zn S Zn S Zn S Zn S Zn S Zn S Zn S Zn S Zn S O Si O O Si O O Si O O Si O O Si O O Si O O Si O O Si O O Si O O Si O O Si O O Si O O Si O O Si O O Si O O Si O O Si O O Si O O Si O O Si O O Si O O Si O O Si O O Si O O Si O O Si O O Si O O Si O O Si O O Si O O Si O O Si O O Si O", "substrate_atoms": 80, "positions_from_the_learned_potential_A": [[-5.7, -2.3, 7.49], [-3.8, -1.25, 6.93], [-7.59, -5.37, 8.87], [-5.7, -4.03, 8.97], [-5.7, -2.67, 10.88], [-7.59, -1.32, 10.83], [-3.8, -0.0, 12.75], [-5.7, -4.03, 12.75], [-5.7, -2.69, 14.65], [-3.8, -1.34, 14.65], [-7.6, -5.37, 16.55], [-5.7, -4.03, 16.55], [-5.7, -2.69, 18.44], [-7.6, -1.34, 18.44], [-7.59, -5.39, 20.34], [-5.7, -4.05, 20.34], [-5.77, -2.74, 22.28], [-7.61, -1.35, 22.15], [-7.74, -5.06, 24.05], [-5.64, -4.0, 24.23], [-1.9, -2.3, 7.49], [-7.6, -1.25, 6.93], [-3.8, -5.37, 8.87], [-1.9, -4.03, 8.97], [-1.9, -2.67, 10.88], [-3.8, -1.32, 10.83], [-0.0, -0.0, 12.75], [-1.9, -4.03, 12.75], [-1.9, -2.69, 14.65], [-7.6, -1.34, 14.65], [-3.8, -5.37, 16.55], [-1.9, -4.03, 16.55], [-1.9, -2.69, 18.44], [-3.8, -1.34, 18.44], [-3.8, -5.39, 20.37], [-1.91, -4.06, 20.32], [-1.9, -2.69, 22.21], [-3.85, -1.43, 22.08], [-2.97, -5.47, 24.02], [-1.9, -3.56, 24.28], [-5.7, -7.67, 7.49], [-3.8, -6.62, 6.93], [-3.8, -0.0, 8.87], [-5.7, -9.4, 8.97], [-5.7, -8.05, 10.88], [-7.59, -6.69, 10.83], [-3.8, -5.37, 12.75], [-5.7, -9.4, 12.75], [-5.7, -8.06, 14.65], [-3.8, -6.71, 14.65], [-3.8, 0.0, 16.55], [-5.7, -9.4, 16.55], [-5.7, -8.06, 18.44], [-7.6, -6.71, 18.44], [-7.6, -10.69, 20.29], [-5.69, -9.35, 20.41], [-5.73, -7.98, 22.34], [-7.6, -6.66, 22.26], [-7.81, -10.58, 23.62], [-5.8, -9.58, 24.17], [-9.5, -7.67, 7.49], [-7.6, -6.62, 6.93], [-7.59, -0.0, 8.87], [-9.49, -9.4, 8.97], [-9.49, -8.05, 10.88], [-3.8, -6.69, 10.83], [-7.6, -5.37, 12.75], [-9.49, -9.4, 12.75], [-9.49, -8.06, 14.65], [-7.6, -6.71, 14.65], [0.0, 0.0, 16.55], [-9.49, -9.4, 16.55], [-9.49, -8.06, 18.44], [-3.8, -6.71, 18.44], [-3.78, -10.7, 20.33], [-9.49, -9.36, 20.33], [-9.48, -8.11, 22.32], [-3.78, -6.72, 22.32], [-7.49, -0.25, 24.18], [-9.61, -9.45, 24.17], [-7.06, -0.8, 43.47], [-10.11, -10.46, 42.73], [-10.64, -8.98, 42.41], [-8.68, -10.63, 42.03], [-4.0, -1.07, 41.34], [-4.98, -9.34, 40.72], [-3.07, -7.57, 40.21], [-5.97, -2.79, 39.6], [-6.94, -1.61, 39.08], [-5.04, -10.56, 38.42], [-7.9, -1.03, 37.91], [-8.84, -9.41, 37.4], [-6.94, -0.46, 36.74], [-9.8, -9.98, 36.23], [-3.14, -8.76, 35.71], [-8.84, -10.56, 35.06], [-4.1, -1.03, 34.55], [-5.04, -9.41, 34.04], [-3.14, -7.62, 33.38], [-6.0, -2.82, 32.87], [-6.94, -1.6, 32.35], [-5.04, -10.56, 31.7], [-7.9, -1.03, 31.19], [-8.81, -9.38, 30.55], [-6.89, -0.51, 30.05], [-9.8, -10.05, 29.46], [-3.25, -8.94, 28.93], [-8.92, -10.71, 28.27], [-4.08, -0.99, 27.57], [-5.07, -8.97, 26.97], [-2.77, -7.59, 26.81], [-6.18, -2.67, 25.93], [-7.16, -1.52, 25.53], [-7.06, -7.96, 43.47], [-6.32, -6.88, 42.73], [-6.84, -5.4, 42.41], [-4.88, -7.05, 42.03], [-4.0, -8.23, 41.34], [-8.78, -5.76, 40.72], [-6.86, -3.99, 40.21], [-5.97, -9.95, 39.6], [-6.94, -8.77, 39.08], [-8.84, -6.98, 38.42], [-7.9, -8.19, 37.91], [-5.04, -5.83, 37.4], [-6.94, -7.62, 36.74], [-6.0, -6.4, 36.23], [-6.94, -5.18, 35.71], [-5.04, -6.98, 35.06], [-4.1, -8.19, 34.55], [-8.84, -5.83, 34.04], [-6.94, -4.04, 33.38], [-6.0, -9.98, 32.87], [-6.94, -8.76, 32.35], [-8.84, -6.98, 31.7], [-7.9, -8.19, 31.19], [-4.98, -5.9, 30.78], [-6.91, -7.6, 30.02], [-5.91, -6.4, 29.57], [-6.75, -5.09, 29.13], [-4.88, -6.88, 28.4], [-3.97, -8.08, 27.78], [-8.45, -5.92, 27.4], [-6.8, -3.86, 26.85], [-6.47, -9.29, 26.24], [-7.64, -8.19, 26.44], [-3.27, -4.38, 43.47], [-2.52, -3.3, 42.73], [-3.04, -1.82, 42.41], [-8.68, -3.47, 42.03], [-7.79, -4.65, 41.34], [-4.98, -2.18, 40.72], [-3.07, -0.41, 40.21], [-9.76, -6.37, 39.6], [-3.14, -5.19, 39.08], [-5.04, -3.4, 38.42], [-4.1, -4.61, 37.91], [-1.24, -2.25, 37.4], [-3.14, -4.04, 36.74], [-2.2, -2.82, 36.23], [-3.14, -1.6, 35.71], [-1.24, -3.4, 35.06], [-7.9, -4.61, 34.55], [-5.04, -2.25, 34.04], [-3.14, -0.46, 33.38], [-9.8, -6.4, 32.87], [-3.14, -5.18, 32.35], [-5.04, -3.4, 31.7], [-4.1, -4.61, 31.19], [-1.32, -2.16, 30.6], [-3.2, -3.99, 30.0], [-2.23, -2.82, 29.43], [-3.12, -1.69, 28.67], [-8.83, -3.52, 28.39], [-7.72, -4.59, 27.94], [-4.82, -2.11, 26.66], [-3.17, -0.04, 26.6], [-8.88, -7.08, 26.36], [-9.0, -6.45, 24.9]], "relaxed_positions_A": [[-5.7, -2.3, 7.49], [-3.8, -1.25, 6.93], [-7.59, -5.37, 8.87], [-5.7, -4.03, 8.97], [-5.7, -2.67, 10.88], [-7.59, -1.32, 10.83], [-3.8, 0.0, 12.75], [-5.7, -4.03, 12.75], [-5.7, -2.69, 14.65], [-3.8, -1.34, 14.65], [-7.6, -5.37, 16.55], [-5.7, -4.03, 16.55], [-5.7, -2.69, 18.44], [-7.6, -1.34, 18.44], [-7.6, -5.38, 20.33], [-5.7, -4.06, 20.34], [-5.76, -2.76, 22.27], [-7.61, -1.36, 22.15], [-7.75, -5.07, 24.04], [-5.63, -4.03, 24.24], [-1.9, -2.3, 7.49], [-7.6, -1.25, 6.93], [-3.8, -5.37, 8.87], [-1.9, -4.03, 8.97], [-1.9, -2.67, 10.88], [-3.8, -1.32, 10.83], [0.0, 0.0, 12.75], [-1.9, -4.03, 12.75], [-1.9, -2.69, 14.65], [-7.6, -1.34, 14.65], [-3.8, -5.37, 16.55], [-1.9, -4.03, 16.55], [-1.9, -2.69, 18.44], [-3.8, -1.34, 18.44], [-3.8, -5.39, 20.36], [-1.9, -4.05, 20.33], [-1.9, -2.69, 22.23], [-3.85, -1.43, 22.09], [-3.0, -5.43, 24.04], [-1.87, -3.55, 24.31], [-5.7, -7.67, 7.49], [-3.8, -6.62, 6.93], [-3.8, -0.0, 8.87], [-5.7, -9.4, 8.97], [-5.7, -8.05, 10.88], [-7.59, -6.69, 10.83], [-3.8, -5.37, 12.75], [-5.7, -9.4, 12.75], [-5.7, -8.06, 14.65], [-3.8, -6.71, 14.65], [-3.8, 0.0, 16.55], [-5.7, -9.4, 16.55], [-5.7, -8.06, 18.44], [-7.6, -6.71, 18.44], [-7.6, -10.7, 20.29], [-5.69, -9.35, 20.41], [-5.73, -7.97, 22.32], [-7.6, -6.66, 22.26], [-7.81, -10.59, 23.64], [-5.8, -9.57, 24.16], [-9.5, -7.67, 7.49], [-7.6, -6.62, 6.93], [-7.59, -0.0, 8.87], [-9.49, -9.4, 8.97], [-9.49, -8.05, 10.88], [-3.8, -6.69, 10.83], [-7.6, -5.37, 12.75], [-9.49, -9.4, 12.75], [-9.49, -8.06, 14.65], [-7.6, -6.71, 14.65], [0.0, 0.0, 16.55], [-9.49, -9.4, 16.55], [-9.49, -8.06, 18.44], [-3.8, -6.71, 18.44], [-3.78, -10.7, 20.32], [-9.49, -9.36, 20.35], [-9.48, -8.1, 22.35], [-3.77, -6.71, 22.33], [-7.47, -0.27, 24.18], [-9.6, -9.45, 24.21], [-7.07, -0.8, 43.47], [-10.12, -10.46, 42.73], [-10.65, -8.98, 42.41], [-8.69, -10.63, 42.02], [-4.01, -1.07, 41.34], [-4.99, -9.34, 40.71], [-3.08, -7.57, 40.2], [-5.98, -2.79, 39.59], [-6.95, -1.61, 39.07], [-5.05, -10.56, 38.41], [-7.91, -1.03, 37.9], [-8.85, -9.41, 37.39], [-6.95, -0.46, 36.73], [-9.81, -9.98, 36.22], [-3.15, -8.77, 35.71], [-8.85, -10.56, 35.05], [-4.11, -1.03, 34.54], [-5.05, -9.41, 34.03], [-3.15, -7.62, 33.37], [-6.01, -2.82, 32.86], [-6.95, -1.61, 32.35], [-5.05, -10.56, 31.69], [-7.91, -1.03, 31.18], [-8.82, -9.38, 30.55], [-6.9, -0.51, 30.04], [-9.81, -10.06, 29.45], [-3.26, -8.94, 28.94], [-8.93, -10.71, 28.27], [-4.07, -0.98, 27.56], [-5.06, -8.96, 26.96], [-2.77, -7.57, 26.83], [-6.16, -2.68, 25.93], [-7.16, -1.54, 25.53], [-7.07, -7.96, 43.47], [-6.33, -6.88, 42.73], [-6.85, -5.4, 42.41], [-4.89, -7.05, 42.02], [-4.01, -8.23, 41.34], [-8.79, -5.76, 40.71], [-6.87, -3.99, 40.2], [-5.98, -9.95, 39.59], [-6.95, -8.77, 39.07], [-8.85, -6.98, 38.41], [-7.91, -8.19, 37.9], [-5.05, -5.83, 37.39], [-6.95, -7.62, 36.73], [-6.01, -6.4, 36.22], [-6.95, -5.19, 35.71], [-5.05, -6.98, 35.05], [-4.11, -8.19, 34.54], [-8.85, -5.83, 34.03], [-6.95, -4.04, 33.37], [-6.01, -9.98, 32.86], [-6.95, -8.77, 32.35], [-8.85, -6.98, 31.69], [-7.91, -8.19, 31.18], [-4.99, -5.9, 30.79], [-6.91, -7.6, 30.02], [-5.92, -6.4, 29.57], [-6.77, -5.09, 29.14], [-4.88, -6.88, 28.4], [-3.97, -8.07, 27.78], [-8.44, -5.91, 27.38], [-6.77, -3.84, 26.88], [-6.46, -9.27, 26.23], [-7.64, -8.18, 26.44], [-3.28, -4.38, 43.47], [-2.53, -3.3, 42.73], [-3.05, -1.82, 42.41], [-8.69, -3.47, 42.02], [-7.8, -4.65, 41.34], [-4.99, -2.18, 40.71], [-3.08, -0.41, 40.2], [-9.77, -6.37, 39.59], [-3.15, -5.19, 39.07], [-5.05, -3.4, 38.41], [-4.11, -4.61, 37.9], [-1.25, -2.25, 37.39], [-3.15, -4.04, 36.73], [-2.21, -2.82, 36.22], [-3.15, -1.61, 35.71], [-1.25, -3.4, 35.05], [-7.91, -4.61, 34.54], [-5.05, -2.25, 34.03], [-3.15, -0.46, 33.37], [-9.81, -6.4, 32.86], [-3.15, -5.19, 32.35], [-5.05, -3.4, 31.69], [-4.11, -4.61, 31.18], [-1.33, -2.16, 30.6], [-3.21, -3.99, 30.0], [-2.24, -2.82, 29.43], [-3.13, -1.69, 28.67], [-8.83, -3.52, 28.39], [-7.72, -4.58, 27.94], [-4.8, -2.09, 26.64], [-3.16, -0.02, 26.61], [-8.88, -7.07, 26.35], [-9.02, -6.44, 24.89]], "largest_force_eV_per_A": 0.033}, "notes_on_the_results": {"warnings": ["The joined cell has rearranged, moving an atom of O in SiO₂ by 2.3 Å, and another search could end elsewhere.", "Alone, the slab of SiO₂ has rearranged, moving an atom of O by 2.7 Å. Its bare levels are that slab's, and the work is measured against it."]}, "run_times": ["structure search with the learned potential PET-MAD and D3 (179 atoms): 530 s on 16 vCPUs (AMD EPYC).", "r²SCAN+rVV10 potentials and edges of a bulk crystal in our DFT code, 2 runs (2 to 6 atoms): 4 to 6 s each on 16 vCPUs (AMD EPYC).", "HSE06 band edges of a bulk crystal in our DFT code, 2 runs (2 to 6 atoms): 8 to 9 s each on 16 vCPUs (AMD EPYC, Intel Xeon).", "r²SCAN+rVV10 relaxation of a slab in our DFT code, 3 runs (80 to 179 atoms): 40 to 407 s each on 16 vCPUs (AMD EPYC).", "r²SCAN+rVV10 single point of a slab in our DFT code, 3 runs (80 to 179 atoms): 35 to 284 s each on 16 vCPUs (AMD EPYC)."]}